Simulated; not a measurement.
{"reaction": "PtCl2(CO)2 + GeH4 → PtHCl(CO)2 + GeH3Cl", "what": "Exchange of ligands in the gas: Cl on Pt changes places with H on the Ge of GeH4.", "about": "One reaction of two uncharged molecules in the gas. The first is a precursor for atomic layer or chemical vapour deposition, a fragment of one or the product of its earlier exchanges, and the other a co-reactant, etchant, by-product or radical that it may meet. Such reactions run where doses overlap, and are only analogues of those on a surface. The reaction was listed by rule, so the same pair may react faster in another way, and its molecules may never have been made. Each is taken as a monomer, though some, such as BH3 and many of Al's, dimerise. Formulas show which atoms are joined, and no multiple bonds.", "method": {"program": "PySCF 2.15.1, in Gaussian basis sets with density fitting. Elements beyond Kr have scalar-relativistic core potentials, and lighter ones no relativity.", "search": "The learned potential OrbMol-v2 searched each molecule's shapes, conformers and spins. It sought the path from random guesses with the bonds half made, and by drawing the free molecules together, and followed each saddle down on both sides. Isomers of one complex are taken to interconvert freely.", "structures": "The lowest few forms of each molecule and the lowest path's saddles were relaxed in ωB97X-D3(BJ), in def2-TZVP with def2-SVP on C and H. So were that path's intermediates, and the reactants' complex and the deepest one where the potential binds them by over 34 kJ/mol, in one whole spin. That functional also gave the harmonic vibrations (by finite differences), the dipoles, the Mayer bond orders and the Hirshfeld charges, whose free atoms are spherical, spin-restricted Hartree–Fock ones.", "energies": "Single points on those structures in def2-TZVPD, with no counterpoise correction. ωB97M-V is the main method, and each molecule has the spin that is lowest in it. Open shells are unrestricted, and so is a singlet saddle, pair's complex or molecule with a partly filled d shell, where ωB97X-D3(BJ) finds that lower. Those states were tested for stability only in that functional, from which the others start. The d⁰ molecules of Cr, Ru and Os were tested too, unless a doubt says otherwise, but are taken as open shells only where all four functionals prefer that by 8 kJ/mol or more, since exact exchange favours it. Other singlet molecules are restricted and untested. r²SCAN has no exact exchange, and usually puts barriers too low. Spin–orbit coupling is left out, but for the levels of free O, OH and halogen atoms, which are from separate first-order PBE0 runs in our DFT code.", "CCSD(T)": "On restricted Hartree–Fock orbitals with a frozen core, in def2-TZVPP, plus MP2's change on going to def2-QZVPP. It isn't extrapolated to a complete basis. Transition metals' outer s and p shells, and the d shells of Ga to Br and In to I, are correlated in these valence bases with no counterpoise correction, which overbinds their saddles and complexes (by up to 26 kJ/mol, or 39%, in a few tests in MP2).", "thermal_terms": "Ideal gases at 1 bar, of rigid rotors with unscaled harmonic vibrations, each in one conformer. The entropy of modes under about 100 cm⁻¹ is damped by Grimme's formula. All the methods share these terms.", "rates": "Transition-state theory from the free reactants over each saddle, with Eckart's tunnelling. That is in series with their meeting, as hard spheres 5 Å across, and with the products' parting, by detailed balance with such a meeting (or for a single product, with its falling apart at kT/h). They're forward rates, in the limit of high pressure, with any complex in a steady state. An error of 10 kJ/mol changes one eightfold at 300 °C. The shared entropies' error can be tenfold too, and isn't in the spread."}, "known_errors": ["Against measurements on small molecules, ωB97M-V missed three of our five marks. Its reaction enthalpies are off by 7 kJ/mol on average (8%) in 27 cases with no transition metal, which passed, and by 20 (24%) in 14 with one, which missed. Its 16 rates of abstraction are off threefold on average, which passed. Its 12 other rates are off twentyfold, and their changes between like cases by 106%, which missed. The worst are its only two of transition metals: Ti(NMe2)4 with NH3 is ten million times too slow, for no known reason, and Fe(CO)4 with H2, which changes spin, 20,000 times too fast. Its 20 activation energies are off by 7 kJ/mol (42%), which missed. In that order CCSD(T), which lacks that Ti case, is off by 6%, 16%, elevenfold, eightfold and 21%. Four more cases have no calculated rate. Nearly all the rates are of silanes and germanes, and none is of Mo, W, Ru, Rh or Ir, nor of an exchange between centres, a silylation, an addition to an oxo or a transfer of O.", "In 47 random cases with a rate, most of them small, a separate search from other random starts gave one over ten times higher in 1 (2%), by 300,000 times, and over ten times lower in 2.", "DFT refines only the potential's lowest saddle for a stage, unless that fails. "], "molecules": {"PtCl2(CO)2": {"spin": "singlet", "reacting_bonds": ["Pt–Cl 2.28 Å, order 0.81"], "charges_e": ["Pt +0.33"], "dipole_D": 5.68, "symmetry_number": 2}, "GeH4": {"spin": "singlet", "reacting_bonds": ["Ge–H 1.53 Å, order 0.96"], "charges_e": ["Ge +0.24"], "dipole_D": 0.0, "symmetry_number": 12}, "PtHCl(CO)2": {"spin": "singlet", "reacting_bonds": ["Pt–H 1.58 Å, order 0.85"], "charges_e": ["Pt +0.22"], "dipole_D": 4.23, "symmetry_number": 1}, "GeH3Cl": {"spin": "singlet", "reacting_bonds": ["Ge–Cl 2.15 Å, order 1.01"], "charges_e": ["Ge +0.33"], "dipole_D": 2.04, "symmetry_number": 3}}, "reaction_enthalpy_at_298_K_kJ_mol": {"ωB97M-V": -47.3, "PW6B95-D3(BJ)": -41.6, "PBE0-D3(BJ)": -41.1, "r²SCAN-D4": -34.9, "CCSD(T)": -41.8, "range": "12.4 kJ/mol, 30% of their mean size", "signs": "agree"}, "of_which_zero_point_kJ_mol": 3.7, "reaction_entropy_at_298_K_J_mol_K": 28.2, "ωB97M-V_reaction_free_energy_at_1_bar_kJ_mol": {"100 °C": -58.0, "200 °C": -61.0, "300 °C": -64.0, "400 °C": -67.0}, "paths": [{"whole_spin": "singlet", "tries": 216, "path": "The lowest found. A lower one may exist.", "stages": [{"saddle_between": "the reactants' complex and an intermediate that of the reacting bonds has only the old Pt–Cl and the new Pt–H, by descents in DFT", "imaginary_mode_cm-1": "196i", "enthalpy_over_the_free_reactants_at_298_K_kJ_mol": {"ωB97M-V": 97.1, "PW6B95-D3(BJ)": 103.8, "PBE0-D3(BJ)": 95.9, "r²SCAN-D4": 98.2, "CCSD(T)": 96.6, "range": "7.9 kJ/mol, 8% of their mean size", "signs": "agree"}, "of_which_zero_point_kJ_mol": 2.6, "entropy_at_298_K_J_mol_K": -140.9, "parting": ["Pt–Cl 2.43 Å, order 0.64", "Ge–H 1.75 Å, order 0.58"], "forming": ["Pt–H 1.71 Å, order 0.37", "Ge–Cl 3.33 Å, order 0.00"], "other_bonds_between_the_two": ["Pt–Ge 2.68 Å, order 0.30"], "charge_on_the_first_reactants_atoms_e": -0.07, "structure_Å": "Pt 0.00 0.00 0.00; C 1.87 0.35 0.08; O 2.98 0.55 0.16; C -0.03 -0.96 -1.72; O -0.11 -1.51 -2.71; Cl -2.25 -0.53 0.10; Cl 0.48 -1.04 2.15; Ge -0.60 2.06 1.61; H -1.57 1.27 2.46; H 0.78 2.30 2.23; H -1.19 3.41 1.17; H -0.45 1.65 -0.09"}, {"saddle_between": "an intermediate that of the reacting bonds has only the old Pt–Cl and the new Pt–H and the products' complex, by descents in DFT", "imaginary_mode_cm-1": "256i", "enthalpy_over_the_free_reactants_at_298_K_kJ_mol": {"ωB97M-V": 94.8, "PW6B95-D3(BJ)": 100.0, "PBE0-D3(BJ)": 93.9, "r²SCAN-D4": 94.8, "CCSD(T)": 98.2, "range": "6.1 kJ/mol, 6% of their mean size", "signs": "agree"}, "of_which_zero_point_kJ_mol": 3.3, "entropy_at_298_K_J_mol_K": -129.5, "parting": ["Pt–Cl 2.59 Å, order 0.29", "Ge–H 2.84 Å, order 0.08"], "forming": ["Pt–H 1.56 Å, order 0.80", "Ge–Cl 2.43 Å, order 0.66"], "other_bonds_between_the_two": ["Pt–Ge 2.67 Å, order 0.46"], "charge_on_the_first_reactants_atoms_e": -0.02, "structure_Å": "Pt 0.00 0.00 0.00; C 0.50 -0.78 -1.70; O 0.80 -1.27 -2.68; C -0.79 0.63 1.65; O -1.26 0.95 2.62; Cl 0.44 -2.12 1.10; Cl 2.44 0.73 0.45; Ge 1.02 2.39 -0.63; H 1.65 2.20 -2.01; H -0.40 2.96 -0.82; H -1.21 0.64 -0.74; H 1.71 3.41 0.28"}], "lowest_complexes_found": [{"what": "an intermediate that of the reacting bonds has only the old Pt–Cl and the new Pt–H", "enthalpy_over_the_free_reactants_at_298_K_kJ_mol": {"ωB97M-V": 19.3, "PW6B95-D3(BJ)": 33.9, "PBE0-D3(BJ)": 28.8, "r²SCAN-D4": 30.7, "range": "14.6 kJ/mol, 52% of their mean size", "signs": "agree"}, "entropy_at_298_K_J_mol_K": -126.9, "parting": ["Pt–Cl 2.31 Å, order 0.72", "Ge–H 2.81 Å, order 0.05"], "forming": ["Pt–H 1.56 Å, order 0.78", "Ge–Cl 3.08 Å, order 0.11"], "other_bonds_between_the_two": ["Pt–Ge 2.43 Å, order 0.70", "Cl–H 3.96 Å, order 0.14"], "charge_on_the_first_reactants_atoms_e": -0.02}]}], "rates": {"°C": [100, 200, 300, 400], "log10_rate_constant_cm3_per_molecule_and_s": {"ωB97M-V": [-27.5, -24.5, -22.5, -21.1], "PW6B95-D3(BJ)": [-28.4, -25.2, -23.1, -21.6], "PBE0-D3(BJ)": [-27.3, -24.4, -22.4, -21.0], "r²SCAN-D4": [-27.6, -24.6, -22.6, -21.2], "CCSD(T)": [-27.5, -24.5, -22.6, -21.2], "range": [1.1, 0.8, 0.7, 0.6]}, "ωB97M-V_log10_chance_per_collision": [-17.9, -15.0, -13.1, -11.7], "ωB97M-V_limited_at_300_°C_by": "a saddle", "ωB97M-V_tunnelling_factor_at_the_highest_saddle": [1.0, 1.0, 1.0, 1.0]}, "run_times": ["search over shapes, conformers and spins, with the learned potential OrbMol-v2, 4 runs (5 to 7 atoms): 10 to 25 s each on 4 vCPUs (AMD EPYC, Intel Xeon).", "ωB97X-D3(BJ) relaxations and vibrations, and single points in four functionals, in PySCF, 2 runs (7 atoms): 1,586 to 2,332 s each on 16 vCPUs (AMD EPYC).", "ωB97X-D3(BJ) relaxations and vibrations, and single points in four functionals, in PySCF, 2 runs (5 atoms): 24 to 82 s each on 4 vCPUs (AMD EPYC).", "search for a reaction's path, with the learned potential OrbMol-v2, 2 runs (12 atoms): 178 to 693 s each on 16 vCPUs (AMD EPYC, Intel Xeon).", "ωB97X-D3(BJ) saddle search and vibrations, and single points in four functionals, in PySCF, 2 runs (12 atoms): 1,868 to 3,634 s each on 8 vCPUs (AMD EPYC).", "ωB97X-D3(BJ) relaxation of a complex, its vibrations, and single points in four functionals, in PySCF (12 atoms): 1,108 s on 8 vCPUs (AMD EPYC).", "CCSD(T) in a triple-zeta basis, and MP2 in that and a quadruple-zeta one, in PySCF, 2 runs (12 atoms): 4,171 to 7,106 s each on 32 vCPUs (AMD EPYC).", "CCSD(T) in a triple-zeta basis, and MP2 in that and a quadruple-zeta one, in PySCF (7 atoms): 822 s on 16 vCPUs (AMD EPYC).", "CCSD(T) in a triple-zeta basis, and MP2 in that and a quadruple-zeta one, in PySCF, 2 runs (5 atoms): 41 to 44 s each on 4 vCPUs (AMD EPYC).", "CCSD(T) in a triple-zeta basis, and MP2 in that and a quadruple-zeta one, in PySCF (7 atoms): 434 s on 8 vCPUs (AMD EPYC)."]}